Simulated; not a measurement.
{"material": "I4₁/amd Mg₂NF(001) on P-4m2 AlInAs₂(001) [zincblende (100)]", "family": "junctions of semiconductors and insulators", "design": {"substrate": "AlInAs2", "film": "Mg2NF", "fit": 1}, "method": "One abrupt interface between two stoichiometric slabs in vacuum, at 0 K, with the film strained to the substrate. Indices are on the axes of each space group's standard setting. Each crystal was relaxed beforehand in r²SCAN+rVV10 in VASP. The learned potential PET-MAD ranked its faces and endings, and with D3 chose the arrangement, and but for magnetic metals and some other magnets set the film's thinning and inner displacements and each slab's far face, which DFT holds as they are. r²SCAN+rVV10 in our DFT code (PAW, 480 eV, dipole correction) relaxed up to 6 Å on each side of the interface, and the same atoms of each slab alone, for up to three pairs of endings. The values are those of the pair with the highest work of separation less the cost of its two cuts, which is the potential's less what the bare slabs gain in DFT. A further search with PET-MAD and D3 then tried AlInAs₂(001) with endings that keep alternate atoms of a plane, as on a chessboard. Its best pair of endings was relaxed in the same way, with its next if that was within 0.5 J/m², unless the potential put them over 1.5 J/m² behind the first search's best. They're ranked against single points of the first search's leading pair on that build, whose relaxed bare film they use where they share it. In that ranking the cuts' costs are from the bare slabs' DFT energies, with the potential's allowance for one face of a slab having relaxed more than the other. Any lead of under 0.4 J/m² then counts as a tie. Band edges are those of the unstrained bulk crystals in HSE06, plus any spin–orbit shift, lined up by the atoms' potentials in each slab's middle, and followed to the interface along any field there. The spin–orbit shifts of AlInAs₂ are from r²SCAN in VASP.", "check_against_measurements": {"summary": "The valence offsets were compared with published measurements on 103 pairs, whatever face was measured, and the conduction offsets on 40, many of them derived from measured gaps. They were 0.91 and 0.93 eV off (root mean square). Half of the valence offsets were within 0.38 eV, but 19 missed by over 1 eV, and the worst by 3.9 eV. Sorted afterwards, those with a face that is said to be made neutral by a partly filled plane, or with a warning of a field, did no better than predicting no change, and those with a gap of over 6 eV were about 1.2 eV off. The work and the dipole are unchecked. About a fifth of the library was added after this comparison: most of its magnets, ordered alloys and semimetals, every crystal of over 24 atoms, and those with Pr, Nd or a noble gas.", "properties": {"valence offset": {"bar": "missed, with a mean error in a change of 0.92 eV, against a bar of 0.35 and 1.76 for predicting no change", "least_change_taken_as_resolved": "0.95 eV"}, "conduction offset": {"bar": "missed, with a mean error in a change of 0.70 eV, against a bar of 0.35 and 1.42 for predicting no change", "least_change_taken_as_resolved": "0.95 eV"}}}, "known_limit": "Our DFT code often warns that a k-mesh, which is shifted off Γ, lacks the crystal's symmetry. For 107 bulk crystals with that warning, the HSE06 gaps were within 0.1 eV of VASP's. Its effect on the slabs is untested.", "warnings": ["Under this face, AlInAs₂'s ordered cell has planes with unlike shares of In and Al, where a random alloy's are alike. So its bare levels and the values belong to this ordering and ending, and needn't be the alloy's.", "AlInAs₂ is a small ordered cell, which stands for a crystal whose mixed atoms are usually disordered. Its gap and band edges may differ from a random one's by a few tenths of an eV.", "Nothing tests how far the two crystals would react in time, or whether this interface could be grown. Other faces, endings or oxygen contents can give very different values."], "caution": "Some of these results are doubtful; see the notes after them.", "substrate": {"formula": "AlInAs2", "space_group": "P-4m2", "lattice_lengths_A": [4.14, 4.14, 5.898], "face": "(001)", "cells_in_the_ending": 2, "outer_planes_before_relaxing": "Al, As₂ at 1.3 Å, In₂ at 2.9 Å", "on_the_relaxed_bare_face": "each element's outermost atom lies at a depth of 0.0 Å for As, 0.0 Å for Al and 1.7 Å for In", "hse06_gap_eV": 1.4, "r2scan_rvv10_gap_without_spin_orbit_coupling_eV": 1.22, "spin_orbit_coupling_included": true, "bare_ionisation_energy_eV": 5.15, "bare_electron_affinity_eV": 3.76}, "film": {"formula": "Mg2NF", "space_group": "I4_1/amd", "lattice_lengths_A": [4.156, 4.156, 9.986], "face": "(001)", "cells_in_the_ending": 1, "outer_planes_before_relaxing": "Mg, NF at 0.4 Å, Mg at 0.7 Å, Mg at 2.5 Å", "on_the_relaxed_bare_face": "each element's outermost atom lies at a depth of 0.0 Å for Mg, 0.1 Å for F and 0.3 Å for N", "note": "The lattice lengths are the unstrained crystal's, and the bare levels the strained film's.", "hse06_gap_eV": 3.67, "r2scan_rvv10_gap_without_spin_orbit_coupling_eV": 2.94, "spin_orbit_coupling_included": false, "bare_ionisation_energy_eV": 4.86, "bare_electron_affinity_eV": 1.18}, "fit": "2 cells of Mg₂NF(001) on 2 of AlInAs₂(001), with [1-10] along [110], in 34.3 Å² and 96 atoms; the film is strained by −0.4% and −0.4% in the plane and +0.4% along its normal", "values": {"valence_offset_eV": -1.63, "conduction_offset_eV": 0.64, "work_of_separation_J_per_m2": 1.53, "shortest_distance_across_A": 1.89, "interface_dipole_eV": -1.93, "alignment": "straddling (type I), with the lower conduction edge in AlInAs₂ and the higher valence edge in AlInAs₂"}, "standard_errors": {"work_of_separation_J_per_m2": 0.19, "valence_offset_eV": 0.12, "conduction_offset_eV": 0.12, "interface_dipole_eV": 0.26, "shortest_distance_across_A": 0.17}, "definitions": {"valence_offset_eV": "The film's valence edge less the substrate's.", "conduction_offset_eV": "The film's conduction edge less the substrate's.", "work_of_separation_J_per_m2": "The energy to part the interface into two relaxed slabs, with the film still strained.", "shortest_distance_across_A": "The shortest distance between an atom of the substrate and one of the film.", "interface_dipole_eV": "How far joining raises the film's levels against the substrate's, from where a common vacuum level puts them.", "standard_errors": "Rough allowances for tied endings, a field in a slab, charge in r²SCAN's bands or a semimetal's gap on the k-mesh. They aren't statistical, and leave out the method's own error."}, "search": ["the learned potential PET-MAD, with D3's dispersion, relaxed 32 placings in its first search and 48 more in its further one, and has a work of separation of 1.65 J/m² for the reported placing", "AlInAs₂(001) is made neutral by a partly filled outer plane, and ends, before relaxing and in 2 cells of its face, in Al, As₂ at 1.3 Å, In₂ at 2.9 Å", "Mg₂NF ends, before relaxing and in one cell of its face, in Mg, NF at 0.4 Å, Mg at 0.7 Å, Mg at 2.5 Å", "AlInAs₂'s indices are on its ordered cell's axes, and its (001) is the (100) face of its parent zincblende"], "other_endings": ["in the same functional, on the earlier build, with AlInAs₂ ending in In, As₂ at 1.6 Å, Al₂ at 2.9 Å, which ranks 0.24 J/m² behind: valence offset −1.39 eV, conduction offset +0.89 eV, dipole −1.42 eV and work of separation 1.15 J/m², with a bare ionisation energy of 4.91 eV for AlInAs₂ and N–In nearest across (its joined cell's furthest atom, of In, moved 0.76 Å; less sure, for a rearranged bare slab)", "in the potential alone with AlInAs₂ ending in As, In₂ at 1.6 Å, from a further search, which ranks 0.85 J/m² behind there; it didn't go on to DFT", "in the potential alone with AlInAs₂ ending in As, Al₂ at 1.3 Å, As₂ at 2.7 Å, from a further search, which ranks 1.34 J/m² behind there; it didn't go on to DFT"], "bonding": "shortest distance across 1.89 Å (N–Al, the film's atom first); contacts within 1.17 times their covalent radii and 0.7 Å of both atoms' shortest: N–Al 2.9 per nm² at 1.89 Å, Mg–As 5.8 per nm² at 2.61 Å", "structure": {"cell_A": [[4.14, 4.14, 0.0], [-4.14, 4.14, 0.0], [0.0, 0.0, 56.0]], "symbols": "Al As As In In As As Al Al As As In In As As Al Al As As In In As As Al Al As As In In As As Al Mg N F Mg Mg N F Mg Mg N F Mg Mg N F Mg Mg N F Mg Mg N F Mg Mg N F Mg Mg N F Mg Mg N F Mg Mg N F Mg Mg N F Mg Mg N F Mg Mg N F Mg Mg N F Mg Mg N F Mg Mg N F Mg", "substrate_atoms": 32, "positions_from_the_learned_potential_A": [[-2.07, 6.21, 7.08], [2.07, 4.37, 7.06], [-2.07, 3.9, 7.06], [4.14, 4.14, 8.74], [-0.0, 4.14, 8.74], [0.0, 6.21, 10.36], [-0.0, 2.07, 10.36], [2.07, 2.07, 11.7], [2.07, 6.21, 11.7], [2.07, 4.14, 13.05], [-2.07, 4.14, 13.05], [0.0, 0.0, 14.65], [0.0, 4.14, 14.65], [0.0, 6.21, 16.25], [0.0, 2.07, 16.25], [2.07, 2.07, 17.6], [2.07, 6.21, 17.6], [2.07, 4.14, 18.94], [-2.07, 4.14, 18.94], [0.0, 0.0, 20.55], [0.0, 4.14, 20.55], [0.0, 6.21, 22.15], [0.0, 2.07, 22.15], [2.07, 2.07, 23.5], [2.07, 6.21, 23.5], [2.07, 4.14, 24.83], [-2.07, 4.14, 24.83], [0.0, 8.28, 26.44], [0.0, 4.14, 26.44], [-0.15, 6.21, 28.03], [0.15, 2.07, 28.03], [2.07, 6.2, 28.94], [-2.07, 6.19, 48.94], [0.0, 6.19, 48.59], [-2.07, 4.12, 48.89], [0.0, 4.12, 48.33], [0.01, 6.19, 46.49], [0.01, 4.12, 46.11], [-2.07, 6.19, 46.04], [2.08, 4.12, 45.71], [0.01, 4.12, 43.97], [-2.06, 4.12, 43.6], [0.01, 6.19, 43.6], [-2.06, 6.19, 43.23], [-2.06, 4.12, 41.47], [-2.06, 6.19, 41.09], [0.01, 4.12, 41.09], [0.01, 2.05, 40.72], [-2.06, 6.19, 38.96], [0.01, 6.19, 38.59], [-2.06, 4.12, 38.59], [0.01, 4.12, 38.21], [0.01, 6.19, 36.45], [0.01, 4.12, 36.08], [-2.06, 6.19, 36.08], [2.08, 4.12, 35.71], [0.01, 4.12, 33.95], [-2.06, 4.09, 33.58], [0.01, 6.19, 33.64], [-2.07, 6.19, 33.27], [-2.07, 4.16, 31.44], [-2.07, 6.19, 31.25], [0.0, 4.13, 31.13], [0.17, 2.06, 30.64], [2.07, 6.19, 48.94], [0.0, 2.05, 48.59], [2.07, 4.12, 48.89], [0.0, 8.26, 48.33], [0.01, 2.05, 46.49], [0.01, 8.26, 46.11], [2.07, 6.19, 46.04], [-2.06, 4.12, 45.71], [0.01, 8.26, 43.97], [2.08, 4.12, 43.6], [0.01, 2.05, 43.6], [2.08, 6.19, 43.23], [2.08, 4.12, 41.47], [2.08, 6.19, 41.09], [0.01, 8.26, 41.09], [0.01, 6.19, 40.72], [2.08, 6.19, 38.96], [0.01, 2.05, 38.59], [2.08, 4.12, 38.59], [0.01, 8.26, 38.21], [0.01, 2.05, 36.45], [0.01, 8.26, 36.08], [2.08, 6.19, 36.08], [-2.06, 4.12, 35.71], [0.01, 8.26, 33.95], [2.08, 4.16, 33.58], [0.0, 2.05, 33.64], [2.07, 6.19, 33.28], [2.07, 4.09, 31.44], [2.07, 6.2, 30.82], [0.0, 8.27, 31.13], [-0.16, 6.19, 30.64]], "relaxed_positions_A": [[-2.07, 6.21, 7.08], [2.07, 4.37, 7.06], [-2.07, 3.9, 7.06], [4.14, 4.14, 8.74], [-0.0, 4.14, 8.74], [0.0, 6.21, 10.36], [-0.0, 2.07, 10.36], [2.07, 2.07, 11.7], [2.07, 6.21, 11.7], [2.07, 4.14, 13.05], [-2.07, 4.14, 13.05], [0.0, 0.0, 14.65], [0.0, 4.14, 14.65], [0.0, 6.21, 16.25], [0.0, 2.07, 16.25], [2.07, 2.07, 17.6], [2.07, 6.21, 17.6], [2.07, 4.14, 18.94], [-2.07, 4.14, 18.94], [0.0, 0.0, 20.55], [0.0, 4.14, 20.55], [0.0, 6.21, 22.15], [0.0, 2.07, 22.15], [2.07, 2.07, 23.5], [2.07, 6.21, 23.5], [2.07, 4.14, 24.84], [-2.07, 4.14, 24.84], [0.0, 8.28, 26.43], [0.0, 4.14, 26.43], [-0.14, 6.21, 28.03], [0.14, 2.07, 28.03], [2.07, 6.2, 28.95], [-2.07, 6.19, 48.97], [0.0, 6.19, 48.62], [-2.07, 4.12, 48.92], [0.0, 4.12, 48.36], [0.0, 6.19, 46.52], [0.0, 4.12, 46.14], [-2.07, 6.19, 46.07], [2.07, 4.12, 45.74], [0.0, 4.12, 44.0], [-2.07, 4.12, 43.63], [0.0, 6.19, 43.63], [-2.07, 6.19, 43.25], [-2.07, 4.12, 41.49], [-2.07, 6.19, 41.12], [0.0, 4.13, 41.12], [0.0, 2.06, 40.75], [-2.07, 6.19, 38.99], [0.0, 6.19, 38.61], [-2.07, 4.12, 38.62], [0.0, 4.12, 38.24], [0.0, 6.19, 36.48], [0.0, 4.12, 36.11], [-2.07, 6.2, 36.1], [2.07, 4.13, 35.73], [0.0, 4.13, 33.96], [-2.07, 4.09, 33.6], [0.01, 6.2, 33.66], [-2.07, 6.2, 33.28], [-2.07, 4.16, 31.45], [-2.07, 6.2, 31.26], [0.0, 4.13, 31.15], [0.17, 2.06, 30.64], [2.07, 6.19, 48.97], [0.0, 2.05, 48.62], [2.07, 4.12, 48.92], [0.0, 8.26, 48.36], [0.0, 2.05, 46.52], [0.0, 8.26, 46.14], [2.07, 6.19, 46.07], [-2.07, 4.12, 45.74], [0.0, 8.26, 44.0], [2.07, 4.12, 43.63], [0.0, 2.05, 43.63], [2.07, 6.19, 43.25], [2.07, 4.12, 41.49], [2.07, 6.19, 41.12], [0.0, 8.27, 41.12], [0.0, 6.2, 40.75], [2.07, 6.19, 38.99], [0.0, 2.06, 38.61], [2.07, 4.12, 38.62], [0.0, 8.26, 38.24], [0.0, 2.06, 36.48], [0.0, 8.26, 36.11], [2.07, 6.2, 36.1], [-2.07, 4.13, 35.73], [0.0, 8.26, 33.96], [2.07, 4.16, 33.6], [0.0, 2.06, 33.66], [2.07, 6.2, 33.27], [2.07, 4.1, 31.45], [2.07, 6.2, 30.84], [0.0, 8.27, 31.15], [-0.17, 6.2, 30.64]], "largest_force_eV_per_A": 0.079}, "notes_on_the_results": {"warnings": ["AlInAs₂'s bare levels, and so the dipole, are those of its partly filled plane, and may be far from a real surface's. So may the line-up, where the crystals hardly bond.", "Alone, the slab of AlInAs₂ has rearranged, moving an atom of Al by 1.3 Å. Its bare levels are that slab's, and the work is measured against it.", "Another arrangement ties with the reported one, so its values could have come first.", "The comparison with measurements was made on an earlier build than this pair's runs, and wasn't repeated on theirs."]}, "run_times": ["structure search with the learned potential PET-MAD and D3 (96 atoms): 194 s on 16 vCPUs (AMD EPYC).", "r²SCAN+rVV10 potentials and edges of a bulk crystal in our DFT code, 2 runs (4 to 8 atoms): 4 s each on 16 vCPUs (AMD EPYC).", "HSE06 band edges of a bulk crystal in our DFT code, 2 runs (4 to 8 atoms): 4 to 7 s each on 16 vCPUs (AMD EPYC).", "r²SCAN+rVV10 relaxation of a slab in our DFT code, 3 runs (32 to 96 atoms): 37 to 146 s each on 16 vCPUs (AMD EPYC).", "r²SCAN+rVV10 single point of a slab in our DFT code, 3 runs (32 to 96 atoms): 23 to 107 s each on 16 vCPUs (AMD EPYC).", "structure search with the learned potential PET-MAD and D3 (96 atoms): 176 s on 16 vCPUs (AMD EPYC).", "r²SCAN+rVV10 single point of a slab in our DFT code, 5 runs (32 to 96 atoms): 34 to 333 s each on 8 vCPUs (AMD EPYC, Intel Xeon).", "potentials and band edges of a bulk crystal in our DFT code, in r²SCAN+rVV10, 2 runs (4 to 8 atoms): 5 to 23 s each on 16 vCPUs (Intel Xeon).", "r²SCAN+rVV10 relaxation of a slab in our DFT code (96 atoms): 150 s on 16 vCPUs (AMD EPYC).", "r²SCAN+rVV10 relaxation of a slab in our DFT code (32 atoms): 68 s on 8 vCPUs (AMD EPYC).", "energies of bare slabs, with their faces cut and relaxed, in the learned potential PET-MAD with D3 (32 atoms): 22 s on 4 vCPUs (AMD EPYC).", "HSE06 band edges of AlInAs₂, at listed points and over the zone, in our DFT code (4 atoms): 10 s on 16 vCPUs (AMD EPYC).", "HSE06 band edges of Mg₂NF, at listed points and over the zone, in our DFT code (8 atoms): 10 s on 16 vCPUs (AMD EPYC)."]}